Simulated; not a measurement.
{"property": "binding of a point defect to a dislocation", "host": "Au", "host_structure": "fcc", "dislocation": "1/2⟨110⟩ 60° dislocation", "burgers_vector": "1/2⟨110⟩, 2.89 Å long", "line": "⟨110⟩", "glide_plane": "{111}", "defect": "interstitial S", "series": ["Interstitials at the 1/2⟨110⟩ 60° dislocation in Au, by defect", "Interstitial S at the dislocations of Au, by dislocation", "Interstitial S at the 1/2⟨110⟩ 60° dislocation in fcc elements, by host"], "definition": "The defect's energy in the perfect crystal less that at its best place found at the core, each over the same cell without it, so that a positive value means attraction. The defect is defined by the atoms added and removed, and may take any shape.", "cell": "A periodic cell of 630 atoms, 8.7 Å long along the line, has two straight dislocations of opposite sign. Each lies 22 Å from the nearest other, and the cell was strained to cancel its mean normal stresses across the line, which leaves shear stresses of up to 0.6 GPa. Like dislocations repeat every 44 Å on a glide plane, which makes a split or spread core narrower than a lone one. One dislocation takes the defect.", "method": "Plane-wave PAW DFT in our DFT code, at 0 K, with no vibrations or spin–orbit coupling. Every run has a cutoff of 330 eV (the middle of its fade, and below the program's default for many elements), with our DFT code's larger frozen core for Au, and Gaussian smearing of 0.25 eV. PBEsol relaxed the structures, at its own lattice. The values in r²SCAN and RPBE are single points on those, scaled to each one's own volume. Each supercell's energy follows our DFT code's search for lower electronic states, magnetic ones included. The reference is a perfect supercell of 243 atoms with the same length along the line. Forces are under 0.02 eV/Å, with the atoms over 12 Å across the line from the defect held, on a 1×1×2 k-mesh that is shifted by a quarter step. Half-shifted meshes of 2×2×7 and 3×3×7 in the two cells, run from the same moments with no new search, change PBEsol's binding by -0.02 eV, which is added to each method's value. They also decide between places within 0.08 eV.", "search": "At the core the learned potential PET-MAD made 72 relaxations, from unlike hollows and other places and from random leaps. DFT relaxed 4 structures: the lowest of those. The perfect crystal was searched likewise, with 2 in DFT.", "known_errors": "This kind of calculation narrowly missed its check against measurements. r²SCAN gave 9 of 13 bindings within a factor of 1.5 (median error 18%), while H in Al, N in Fe, O in Ta and Ag in Al were 36 to 70% too weak. Differences between like cases had 13 of 16 signs right, but a median error of 53%, where 50% was allowed. That covers only the hosts Al, Fe, Ni, Cu, Ag, Ta and W. In a test with embedded-atom potentials, this cell bound a vacancy 15% more strongly in Al and 26% more strongly in Cu than a cell over twice as wide. In 5 DFT repeats, a line at least half as long again changed the binding by 0.015 eV (3%) on average. In 11 random cases, a search twice as wide and from another seed changed none by over 0.03 eV (3%). On nine bindings in Al, Cu, Mo and W, eight of them in smaller cells, r²SCAN in VASP differed by 0.012 eV (2%) on average, and by at most 0.035 eV (9%). On 27 in Al, Nb and Ta it differed by 0.029 eV (4%) on average, and most for Fe, whose moments differed too: by 0.12 eV (14%) in Ta, and by 0.23 eV in Nb, where our DFT code found no binding. In 58 tests of r²SCAN, PBEsol and RPBE on small cells, these settings gave forces within 0.5% of those at 600 eV with the default cores.", "binding_energy_eV": {"PBEsol": 1.64, "r²SCAN": 1.5, "RPBE": 1.26}, "agreement": "All find attraction. They span 0.38 eV, or 26% of their mean size.", "by_place": {"about": "PBEsol's binding at each unlike place that it relaxed, on the relaxations' mesh, plus the finer meshes' change of the best place's binding. So the other rows can be 0.1 eV off.", "columns": ["x from the core's middle (Å)", "y", "the clean site's volume (% over the crystal's)", "nearest atoms", "binding (eV)"], "rows": [[-1.6, 2.1, 2.9, "5 Au at 2.40–2.60 Å", 1.64], [3.4, 2.3, 2.5, "6 Au at 2.38–2.79 Å", 1.37], [-2.3, 2.6, 3.0, "6 Au at 2.39–2.71 Å", 1.31], [-7.3, 2.7, 2.6, "6 Au at 2.35–2.91 Å", 1.12]]}, "structures_in_PBEsol": {"about": "Of the main states. Atoms are given in Å from the guest, with z along the line, and at the core y normal to {111}. The crystal's nearest neighbours are 2.89 Å apart. An interstitial's clean site is the six nearest atoms of the clean cell. A Löwdin charge depends on its basis, and suits only a comparison of the two places.", "clean_core": {"atoms_unlike_the_crystal's_by_common_neighbour_analysis_in_2.89_ang_of_line": {"hcp": 7, "other": 5}}, "at_the_core": {"ang_from_the_core's_middle": 2.6, "side": "away from the extra half-plane (stretched)", "clean_site's_Voronoi_volume_percent_over_the_crystal's": 2.9, "nearest_atoms": "5 Au at 2.40–2.60 Å", "host_atoms_that_moved_over_0.3_bonds": 0, "Lowdin_charge_e": -0.51, "moment_added_to_the_cell_muB": 0.0, "atoms": ["S 0.00 0.00 0.00", "Au -2.40 -0.10 -0.05", "Au 1.44 0.02 -1.93", "Au 1.52 -0.03 1.86", "Au 0.06 2.43 0.02", "Au 0.51 -2.54 -0.19", "Au -1.87 -2.49 1.33", "Au -1.87 -2.48 -1.59", "Au -2.19 -0.02 2.81", "Au -0.12 2.24 -2.85", "Au -2.19 -0.02 -2.91", "Au -0.04 2.27 2.87", "Au 0.52 -2.49 2.70", "Au 3.78 0.06 0.07", "Au -2.64 2.35 1.43", "Au -2.67 2.34 -1.44", "Au 2.75 2.36 -1.29", "Au 2.91 -2.41 1.19", "Au 0.54 -2.48 -3.05", "Au 2.76 2.39 1.61", "Au 2.92 -2.38 -1.69", "Au 0.18 -0.09 4.27"]}, "in_the_perfect_crystal": {"nearest_atoms": "4 Au at 2.27 Å", "host_atoms_that_moved_over_0.3_bonds": 0, "Lowdin_charge_e": -0.45, "moment_added_to_the_cell_muB": 0.0, "atoms": ["S 0.00 0.00 0.00", "Au -0.13 -2.27 -0.03", "Au 2.10 0.85 -0.05", "Au -1.26 0.85 1.69", "Au -1.22 0.85 -1.72", "Au 2.44 -1.73 1.43", "Au 1.60 0.65 2.85", "Au 2.44 -1.73 -1.48", "Au -0.09 -1.74 2.86", "Au 1.60 0.65 -2.91", "Au -0.09 -1.74 -2.90", "Au 0.76 3.02 1.43", "Au 0.77 3.03 -1.48", "Au -2.61 -1.74 1.44", "Au -2.61 -1.74 -1.47", "Au -1.79 3.08 -0.02", "Au -3.52 0.64 -0.02"]}}, "run_times": ["PBEsol relaxation of the host alone in the dipole's cell, with a search for lower electronic states, in our DFT code (630 atoms): 240 s on one H200.", "a search of a defect's sites and shapes, with the learned potential PET-MAD, 2 runs (243 to 630 atoms): 398 to 401 s each on 16 vCPUs (AMD EPYC).", "PBEsol relaxation of the defect in the dipole's cell, with a search for lower electronic states, in our DFT code, 4 runs (631 atoms): 160 to 182 s each on one H100.", "PBEsol single point of the host alone in the dipole's cell, on a finer mesh, in our DFT code (630 atoms): 78 s on one H200.", "PBEsol single point of the defect in the dipole's cell, on a finer mesh, in our DFT code (631 atoms): 154 s on one H100.", "r²SCAN single point of the defect in the dipole's cell, with a search for lower electronic states, in our DFT code (631 atoms): 220 s on one H100.", "r²SCAN single point of the host alone in the dipole's cell, with a search for lower electronic states, in our DFT code (630 atoms): 214 s on one H100.", "RPBE single point of the defect in the dipole's cell, with a search for lower electronic states, in our DFT code (631 atoms): 137 s on one H100.", "RPBE single point of the host alone in the dipole's cell, with a search for lower electronic states, in our DFT code (630 atoms): 135 s on one H100.", "PBEsol relaxation of the host alone in the perfect supercell, with a search for lower electronic states, in our DFT code (243 atoms): 644 s on 16 vCPUs (AMD EPYC).", "PBEsol relaxation of the defect in the perfect supercell, with a search for lower electronic states, in our DFT code, 2 runs (244 atoms): 26 to 33 s each on one H100.", "PBEsol single point of the host alone in the perfect supercell, on a finer mesh, in our DFT code (243 atoms): 26 s on one H100.", "PBEsol single point of the defect in the perfect supercell, on a finer mesh, in our DFT code (244 atoms): 26 s on one H100.", "r²SCAN single point of the defect in the perfect supercell, with a search for lower electronic states, in our DFT code (244 atoms): 33 s on one H100.", "r²SCAN single point of the host alone in the perfect supercell, with a search for lower electronic states, in our DFT code (243 atoms): 846 s on 16 vCPUs (AMD EPYC).", "RPBE single point of the defect in the perfect supercell, with a search for lower electronic states, in our DFT code (244 atoms): 22 s on one H100.", "RPBE single point of the host alone in the perfect supercell, with a search for lower electronic states, in our DFT code (243 atoms): 603 s on 16 vCPUs (AMD EPYC)."]}